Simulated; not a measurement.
{"formula": "La6Si2AsTe3", "space_group": "C2/m", "property": "Bader charges", "method": {"name": "r²SCAN+rVV10, with Bader's analysis of the density", "program": "our DFT code", "known_error": "In our tests on over 100 crystals, our DFT code's and VASP's mean charges of an element differed by 0.01 e in the median, and by about 0.3 e at most, in perchlorates, where our DFT code's match a calculation with all the electrons."}, "notes": ["Sites are numbered by element in the order of the structure's list, and are given only where an element's atoms differ by 0.05 e or more.", "A Bader charge is not an oxidation state: in a salt it's usually smaller, and in an alloy it also counts how the atoms share the space.", "Our own script averages the atoms' charges, and gives any maximum of the density on a bond between two like atoms of a non-metal or metalloid to those atoms.", "Electrons between the atoms, as in an electride, count as an atom's unless the density has a maximum there.", "The values leave out spin–orbit coupling."], "values": {"mean_charges_e": {"La": 1.58, "Si": -1.9, "As": -1.75, "Te": -1.32}, "charges_of_unlike_sites_e": {"La1": 1.58, "La2": 1.56, "La3": 1.61}, "mean_basin_volumes_Å3": {"La": 24.1, "Si": 37.3, "As": 36.5, "Te": 43.1}}, "structure": {"cell": {"a": 19.69, "b": 4.458, "c": 9.059, "beta": 104.5}, "sites": [["La", "4i", 0.1622, 0, 0.0996], ["La", "4i", 0.1725, 0, 0.5689], ["La", "4i", 0.4928, 0, 0.7622], ["Si", "4i", 0.3343, 0, 0.6686], ["As", "2a", 0, 0, 0], ["Te", "2c", 0, 0, 0.5], ["Te", "4i", 0.3345, 0, 0.1664]], "relaxed_in": "r²SCAN+rVV10", "starting_structure": "a guess, made by putting other elements into a known structure and scaling its cell"}, "ground_state": {"method": "r²SCAN+rVV10", "program": "our DFT code", "energy_above_hull_meV_per_atom": 4, "magnetic_order": "none"}, "run_times": {"this_property": ["Our DFT code, r²SCAN+rVV10 single point with Bader charges (12 atoms, 270 k-points): 33 s on 16 vCPUs (AMD EPYC)."]}}